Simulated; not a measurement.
{"formula": "Na3LuAt6", "space_group": "C2", "property": "Bader charges", "method": {"name": "r²SCAN+rVV10, with Bader's analysis of the density", "program": "our DFT code", "known_error": "In our tests on over 100 crystals, our DFT code's and VASP's mean charges of an element differed by 0.01 e in the median, and by about 0.3 e at most, in perchlorates, where our DFT code's match a calculation with all the electrons."}, "notes": ["A Bader charge is not an oxidation state: in a salt it's usually smaller, and in an alloy it also counts how the atoms share the space.", "Our own script averages the atoms' charges, and gives any maximum of the density on a bond between two like atoms of a non-metal or metalloid to those atoms.", "The values leave out spin–orbit coupling.", "The remaining notes are on the crystal's structure and ground state.", "Nearly all the compounds of At from which the hull is built are copies of like elements' compounds, so a missing competing phase is likelier than usual.", "Spin–orbit coupling, left out unless a result names it, is strong in At. In our r²SCAN tests it raised four astatides' formation energies by 0.2 eV per At atom, lowered KAtF₄'s by as much, and narrowed the astatides' gaps by up to 0.9 eV.", "The gap in r²SCAN+rVV10 is typically 20 to 30% too narrow, by our tests.", "With spin–orbit coupling a gap in r²SCAN+rVV10 is usually too narrow, so it needn't be nearer the real one than the gap without."], "values": {"mean_charges_e": {"Na": 0.85, "Lu": 1.87, "At": -0.74}, "mean_basin_volumes_Å3": {"Na": 10.3, "Lu": 16.3, "At": 57.8}}, "structure": {"cell": {"a": 7.903, "b": 13.641, "c": 7.852, "beta": 110.19}, "sites": [["Na", "2a", 0, 0, 0], ["Na", "2a", 0, 0.3388, 0], ["Na", "2b", 0, 0.8403, 0.5], ["Lu", "2a", 0, 0.6707, 0], ["At", "4c", 0.2348, 0.6684, 0.7578], ["At", "4c", 0.2419, 0.5136, 0.2506], ["At", "4c", 0.2466, 0.827, 0.2501]], "relaxed_in": "r²SCAN+rVV10", "starting_structure": "a guess, made by putting other elements into another crystal's structure, with its cell estimated from like compounds, by learned potentials and a fit to DFT's volumes"}, "ground_state": {"method": "r²SCAN+rVV10", "program": "our DFT code", "energy_above_hull_meV_per_atom": 16, "magnetic_order": "none"}, "run_times": {"this_property": ["Our DFT code, r²SCAN+rVV10 single point with Bader charges (10 atoms, 96 k-points): 41 s on 16 vCPUs (Intel Xeon)."]}}